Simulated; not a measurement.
{"series": "Wet etching by HF₂⁻, with 3 further water molecules: Si(SiH₃)–SiH₃, with H or F on the centre", "what_changes": "the number of F groups on the centre", "about": "These values are gathered from the members' own records, and the series may have further members that aren't given here. A pair of members is compared in the methods that have both. The methods disagree on it if two put it in opposite orders, each by more than any stated margin, and it's otherwise too close to tell if one is within that margin. Signs are counted likewise. A percentage is null where the mean size is within the margin. Agreement between methods doesn't show that they're right.", "quantities": [{"quantity": "the free-energy barrier at 25 °C, in kJ/mol, as the largest rise from the separate reactants, their complex or an intermediate", "methods_and_checks": ["Each cluster is a free molecule, whose name gives the bond that breaks after a dash, or as atoms 1 and 2 of its SMILES, and one step's rate isn't a film's etch rate. The functionals' values are def2-TZVPD single points by PySCF 2.15.1, in SMD water unless another continuum is named, on B3LYP-D4's structures, which a learned potential proposed, and with B3LYP-D4's vibrations. Any CCSD(T) is Psi4 1.11's DLPNO, with MP2's correction to the basis limit and ωB97M-V's solvation. The separate reactants are the cluster alone, and the etchant with its waters, each at 1 mol/L but for water, which is pure. Every method's barrier is along the path whose top is the lowest found by ωB97M-V, though it may start from a minimum beside that path, and every method's highest free energy is on that same path, which needn't be the lowest by the other methods. These calculations missed their check against measurements. ωB97M-V's barriers are 13 kJ/mol (17%) off on average for molecules in water, and order 49 of 53 clearly different pairs rightly, but its differences are about as far off as the measured ones are large. Against films' etch rates it's 27 kJ/mol (30%) off for Si, Ge and their compounds, and 44 (54%) too low for metals' oxides. It orders only 24 of 35 clear pairs of films rightly, and wrongly makes nitride faster than silica in dilute HF, and Ge slower than Si in H₂O₂."], "members": [{"member": "SiH₂(SiH₃)–SiH₃", "note": "Associative. Its record lists a doubt.", "ωB97M-V": 114.3, "PBE0-D3(BJ)": 123.4, "r²SCAN-D4": 115.2, "LC-ωPBE-D3(BJ)": 137.8, "CCSD(T)": 131.1, "ωB97M-V in C-PCM": 109.8}, {"member": "Si(SiH₃)F₂–SiH₃", "note": "Associative. Its record lists a doubt.", "ωB97M-V": 63.3, "PBE0-D3(BJ)": 74.6, "r²SCAN-D4": 61.3, "LC-ωPBE-D3(BJ)": 94.0, "CCSD(T)": 85.3, "ωB97M-V in C-PCM": 70.3}], "agreement": {"margin": 4.0, "all methods": {"on_each_member's_sign": {"agree": 2, "disagree": 0}, "on_each_pair's_order": {"agree": 1, "disagree": 0}}, "PBE0-D3(BJ) against ωB97M-V": {"on_each_member's_sign": {"agree": 2, "disagree": 0}, "on_each_pair's_order": {"agree": 1, "disagree": 0}, "mean_difference": 10.2, "mean_absolute_difference_as_percent_of_the_mean_size": 11.5, "mean_absolute_difference_in_changes_between_members_as_percent_of_their_mean_size": 4.3}, "r²SCAN-D4 against ωB97M-V": {"on_each_member's_sign": {"agree": 2, "disagree": 0}, "on_each_pair's_order": {"agree": 1, "disagree": 0}, "mean_difference": -0.55, "mean_absolute_difference_as_percent_of_the_mean_size": 1.6, "mean_absolute_difference_in_changes_between_members_as_percent_of_their_mean_size": 5.7}, "LC-ωPBE-D3(BJ) against ωB97M-V": {"on_each_member's_sign": {"agree": 2, "disagree": 0}, "on_each_pair's_order": {"agree": 1, "disagree": 0}, "mean_difference": 27.1, "mean_absolute_difference_as_percent_of_the_mean_size": 30.5, "mean_absolute_difference_in_changes_between_members_as_percent_of_their_mean_size": 14.1}, "CCSD(T) against ωB97M-V": {"on_each_member's_sign": {"agree": 2, "disagree": 0}, "on_each_pair's_order": {"agree": 1, "disagree": 0}, "mean_difference": 19.4, "mean_absolute_difference_as_percent_of_the_mean_size": 21.8, "mean_absolute_difference_in_changes_between_members_as_percent_of_their_mean_size": 10.2}, "ωB97M-V in C-PCM against ωB97M-V": {"on_each_member's_sign": {"agree": 2, "disagree": 0}, "on_each_pair's_order": {"agree": 1, "disagree": 0}, "mean_difference": 1.25, "mean_absolute_difference_as_percent_of_the_mean_size": 6.5, "mean_absolute_difference_in_changes_between_members_as_percent_of_their_mean_size": 22.5}}}, {"quantity": "the path's highest free energy above the separate reactants at 25 °C, in kJ/mol", "methods_and_checks": ["Each cluster is a free molecule, whose name gives the bond that breaks after a dash, or as atoms 1 and 2 of its SMILES, and one step's rate isn't a film's etch rate. The functionals' values are def2-TZVPD single points by PySCF 2.15.1, in SMD water unless another continuum is named, on B3LYP-D4's structures, which a learned potential proposed, and with B3LYP-D4's vibrations. Any CCSD(T) is Psi4 1.11's DLPNO, with MP2's correction to the basis limit and ωB97M-V's solvation. The separate reactants are the cluster alone, and the etchant with its waters, each at 1 mol/L but for water, which is pure. Every method's barrier is along the path whose top is the lowest found by ωB97M-V, though it may start from a minimum beside that path, and every method's highest free energy is on that same path, which needn't be the lowest by the other methods. These calculations missed their check against measurements. ωB97M-V's barriers are 13 kJ/mol (17%) off on average for molecules in water, and order 49 of 53 clearly different pairs rightly, but its differences are about as far off as the measured ones are large. Against films' etch rates it's 27 kJ/mol (30%) off for Si, Ge and their compounds, and 44 (54%) too low for metals' oxides. It orders only 24 of 35 clear pairs of films rightly, and wrongly makes nitride faster than silica in dilute HF, and Ge slower than Si in H₂O₂."], "members": [{"member": "SiH₂(SiH₃)–SiH₃", "ωB97M-V": 114.3, "PBE0-D3(BJ)": 123.4, "r²SCAN-D4": 115.2, "LC-ωPBE-D3(BJ)": 137.8, "CCSD(T)": 131.1, "ωB97M-V in C-PCM": 109.8}, {"member": "Si(SiH₃)F₂–SiH₃", "ωB97M-V": 63.3, "PBE0-D3(BJ)": 74.6, "r²SCAN-D4": 61.3, "LC-ωPBE-D3(BJ)": 94.0, "CCSD(T)": 85.3, "ωB97M-V in C-PCM": 70.3}], "agreement": {"margin": 4.0, "all methods": {"on_each_member's_sign": {"agree": 2, "disagree": 0}, "on_each_pair's_order": {"agree": 1, "disagree": 0}}, "PBE0-D3(BJ) against ωB97M-V": {"on_each_member's_sign": {"agree": 2, "disagree": 0}, "on_each_pair's_order": {"agree": 1, "disagree": 0}, "mean_difference": 10.2, "mean_absolute_difference_as_percent_of_the_mean_size": 11.5, "mean_absolute_difference_in_changes_between_members_as_percent_of_their_mean_size": 4.3}, "r²SCAN-D4 against ωB97M-V": {"on_each_member's_sign": {"agree": 2, "disagree": 0}, "on_each_pair's_order": {"agree": 1, "disagree": 0}, "mean_difference": -0.55, "mean_absolute_difference_as_percent_of_the_mean_size": 1.6, "mean_absolute_difference_in_changes_between_members_as_percent_of_their_mean_size": 5.7}, "LC-ωPBE-D3(BJ) against ωB97M-V": {"on_each_member's_sign": {"agree": 2, "disagree": 0}, "on_each_pair's_order": {"agree": 1, "disagree": 0}, "mean_difference": 27.1, "mean_absolute_difference_as_percent_of_the_mean_size": 30.5, "mean_absolute_difference_in_changes_between_members_as_percent_of_their_mean_size": 14.1}, "CCSD(T) against ωB97M-V": {"on_each_member's_sign": {"agree": 2, "disagree": 0}, "on_each_pair's_order": {"agree": 1, "disagree": 0}, "mean_difference": 19.4, "mean_absolute_difference_as_percent_of_the_mean_size": 21.8, "mean_absolute_difference_in_changes_between_members_as_percent_of_their_mean_size": 10.2}, "ωB97M-V in C-PCM against ωB97M-V": {"on_each_member's_sign": {"agree": 2, "disagree": 0}, "on_each_pair's_order": {"agree": 1, "disagree": 0}, "mean_difference": 1.25, "mean_absolute_difference_as_percent_of_the_mean_size": 6.5, "mean_absolute_difference_in_changes_between_members_as_percent_of_their_mean_size": 22.5}}}]}